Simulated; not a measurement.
{"series": "Single impacts of Xe at 50 eV on Si(100), along the normal, aimed at a point 0.1 Å from the highest atom of the first element in the host's formula", "what_changes": "the surface's ending or coverage, and with it the atoms at the aim", "about": "These values are gathered from the members' own records, and the series may have further members that aren't given here. A pair of members is compared in the methods that have both. The methods disagree on it if two put it in opposite orders, each by more than any stated margin, and it's otherwise too close to tell if one is within that margin. Signs are counted likewise. A percentage is null where the mean size is within the margin. Agreement between methods doesn't show that they're right.", "quantities": [{"quantity": "the share of its energy that the projectile takes away, in %", "methods_and_checks": ["Each value is from one trajectory of a neutral atom into a slab at rest, by Born–Oppenheimer dynamics in VASP in the functional that is named. It hasn't been checked against measurements. The periodic cells are small, which can change what leaves and the damage. Such cells were tested against much larger ones with Ar, on a learned potential. Where either cell lost an atom off its top, both lost as many in about 70%. The counts of broken bonds differed by 28% of their mean. Bonds are judged by distance."], "members": [{"member": "Si(100)-(2×1), with one Cl on each dimer atom", "note": "In r²SCAN: The Xe is reflected, and keeps 1.45 eV (2.9% of its energy). Nothing else leaves within 828 fs. Once relaxed, atoms of the slab that have moved by over 1 Å: 7 Si and 1 Cl (the deepest began 5.3 Å beneath the host's top), of which 2 took a like atom's place. The furthest move is 9.16 Å. Bonds between its remaining atoms that are broken: 9 Si–Si and 1 Si–Cl. New ones: 8 Si–Si and 2 Si–Cl (2.11 to 2.52 Å). Its own record lists a doubt.", "r²SCAN": 2.9}, {"member": "bare Si(100), with buckled dimers (p(2×2))", "note": "In r²SCAN: The Xe is still trapped at the end, and once relaxed lies 4.4 Å beneath the host's top, 3.01 Å from the nearest Si. Nothing leaves within 546 fs. Once relaxed, atoms of the slab that have moved by over 1 Å: 7 Si (the deepest began 8.2 Å beneath the host's top). The furthest move is 7.20 Å. Bonds between its remaining atoms that are broken: 15 Si–Si. New ones: 26 Si–Si (2.25 to 2.74 Å). Its own record lists a doubt.", "r²SCAN": 0.0}]}, {"quantity": "the projectile's greatest depth beneath the top layer of Si atoms, in Å", "methods_and_checks": ["Each value is from one trajectory of a neutral atom into a slab at rest, by Born–Oppenheimer dynamics in VASP in the functional that is named. It hasn't been checked against measurements. That layer's height is the one above which the slab at rest has about one such atom per 30 Å²."], "members": [{"member": "Si(100)-(2×1), with one Cl on each dimer atom", "note": "Its highest Si, which is bonded to 3 Si and 1 Cl, lies 0.0 Å above that layer, and its highest atom of any kind 1.9 Å. Its own record lists a doubt.", "r²SCAN": 1.76}, {"member": "bare Si(100), with buckled dimers (p(2×2))", "note": "Its highest Si, which is bonded to 3 Si, lies 0.0 Å above that layer, and its highest atom of any kind 0.0 Å. Its own record lists a doubt.", "r²SCAN": 5.55}]}, {"quantity": "the greatest kinetic energy of any of the slab's atoms, in eV", "methods_and_checks": ["Each value is from one trajectory of a neutral atom into a slab at rest, by Born–Oppenheimer dynamics in VASP in the functional that is named. It hasn't been checked against measurements."], "members": [{"member": "Si(100)-(2×1), with one Cl on each dimer atom", "note": "Its own record lists a doubt.", "r²SCAN": 23.48}, {"member": "bare Si(100), with buckled dimers (p(2×2))", "note": "Its own record lists a doubt.", "r²SCAN": 22.61}]}, {"quantity": "the potential energy at the step with the greatest force on the projectile, in eV", "methods_and_checks": ["Single points in VASP on structures from one r²SCAN trajectory for each member, counted from the slab at rest and the projectile far away. All the methods share those structures, and what an impact leaves is partly chance, so their agreement doesn't make a jump between members a trend. No such energy has been checked against a measurement."], "members": [{"member": "Si(100)-(2×1), with one Cl on each dimer atom", "note": "Its own record lists a doubt.", "r²SCAN": 11.4, "r²SCAN+rVV10": 11.2, "PBEsol": 10.53, "RPBE": 11.53, "HSE06": 11.47}, {"member": "bare Si(100), with buckled dimers (p(2×2))", "note": "Its own record lists a doubt.", "r²SCAN": 8.47, "r²SCAN+rVV10": 8.27, "PBEsol": 7.83, "RPBE": 8.89, "HSE06": 8.55}], "agreement": {"margin": 0.2, "all methods": {"on_each_member's_sign": {"agree": 2, "disagree": 0}, "on_each_pair's_order": {"agree": 1, "disagree": 0}}, "r²SCAN+rVV10 against r²SCAN": {"on_each_member's_sign": {"agree": 2, "disagree": 0}, "on_each_pair's_order": {"agree": 1, "disagree": 0}, "mean_difference": -0.2, "mean_absolute_difference_as_percent_of_the_mean_size": 2.0, "mean_absolute_difference_in_changes_between_members_as_percent_of_their_mean_size": 0.0}, "PBEsol against r²SCAN": {"on_each_member's_sign": {"agree": 2, "disagree": 0}, "on_each_pair's_order": {"agree": 1, "disagree": 0}, "mean_difference": -0.755, "mean_absolute_difference_as_percent_of_the_mean_size": 7.6, "mean_absolute_difference_in_changes_between_members_as_percent_of_their_mean_size": 7.8}, "RPBE against r²SCAN": {"on_each_member's_sign": {"agree": 2, "disagree": 0}, "on_each_pair's_order": {"agree": 1, "disagree": 0}, "mean_difference": 0.275, "mean_absolute_difference_as_percent_of_the_mean_size": 2.8, "mean_absolute_difference_in_changes_between_members_as_percent_of_their_mean_size": 9.9}, "HSE06 against r²SCAN": {"on_each_member's_sign": {"agree": 2, "disagree": 0}, "on_each_pair's_order": {"agree": 1, "disagree": 0}, "mean_difference": 0.075, "mean_absolute_difference_as_percent_of_the_mean_size": 0.8, "mean_absolute_difference_in_changes_between_members_as_percent_of_their_mean_size": 0.3}}}, {"quantity": "the lasting energy of the relaxed slab and of all that left it, in eV", "methods_and_checks": ["Single points in VASP on structures from one r²SCAN trajectory for each member, counted from the slab at rest and the projectile far away. All the methods share those structures, and what an impact leaves is partly chance, so their agreement doesn't make a jump between members a trend. No such energy has been checked against a measurement. The periodic cells are small, which can change what leaves and the damage. Such cells were tested against much larger ones with Ar, on a learned potential. Where either cell lost an atom off its top, both lost as many in about 70%. The counts of broken bonds differed by 28% of their mean. Bonds are judged by distance."], "members": [{"member": "Si(100)-(2×1), with one Cl on each dimer atom", "note": "One k-point couples the damage to its periodic images, so each method's value includes +0.64 eV, by which a shifted 2×2 mesh changes r²SCAN's on the same structures. Its own record lists a doubt.", "r²SCAN": 7.98, "r²SCAN+rVV10": 7.88, "PBEsol": 6.76, "RPBE": 7.6}, {"member": "bare Si(100), with buckled dimers (p(2×2))", "note": "One k-point couples the damage to its periodic images, so each method's value includes +1.74 eV, by which a shifted 2×2 mesh changes r²SCAN's on the same structures. Its own record lists a doubt.", "r²SCAN": 15.74, "r²SCAN+rVV10": 15.25, "PBEsol": 12.21, "RPBE": 14.73}], "agreement": {"margin": 0.3, "all methods": {"on_each_member's_sign": {"agree": 2, "disagree": 0}, "on_each_pair's_order": {"agree": 1, "disagree": 0}}, "r²SCAN+rVV10 against r²SCAN": {"on_each_member's_sign": {"agree": 2, "disagree": 0}, "on_each_pair's_order": {"agree": 1, "disagree": 0}, "mean_difference": -0.295, "mean_absolute_difference_as_percent_of_the_mean_size": 2.5, "mean_absolute_difference_in_changes_between_members_as_percent_of_their_mean_size": 5.0}, "PBEsol against r²SCAN": {"on_each_member's_sign": {"agree": 2, "disagree": 0}, "on_each_pair's_order": {"agree": 1, "disagree": 0}, "mean_difference": -2.38, "mean_absolute_difference_as_percent_of_the_mean_size": 20.0, "mean_absolute_difference_in_changes_between_members_as_percent_of_their_mean_size": 29.8}, "RPBE against r²SCAN": {"on_each_member's_sign": {"agree": 2, "disagree": 0}, "on_each_pair's_order": {"agree": 1, "disagree": 0}, "mean_difference": -0.695, "mean_absolute_difference_as_percent_of_the_mean_size": 5.9, "mean_absolute_difference_in_changes_between_members_as_percent_of_their_mean_size": 8.1}}}]}